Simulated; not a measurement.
{"reaction": "Si(CH3)3(NHSi(CH3)3) + Si(OH)(OSiH3)3 → Si(CH3)3(OSi(OSiH3)3) + Si(CH3)3(NH2)", "site": "Si(OH)(OSiH3)3 stands for a lone silanol. The surface is silica.", "what": "Exchange. It breaks Si–N and H–O, and makes Si–O and H–N.", "about": "In area-selective deposition, unwanted growth often starts at a few sites or flaws of the surface that should stay bare. This is one first reaction at such a site, of a precursor, a fragment of one, an inhibitor, a co-reactant or a by-product. The second reactant is a small molecule that stands for one site of a surface, and its other groups only cap the bonds that would go on into the solid. It's free in the gas, so it lacks the solid's stiffness, crowding and neighbouring sites, and a cap that bends round and binds can set a value or a trend. Each molecule is taken as a monomer, though some dimerise, as many of Al's do. The entropies and rates are those of two free molecules, so they don't give a chance of sticking to a surface. The reaction was listed by rule, so the same pair may react faster in another way, and its molecules may never have been made. A complex may be held by a cap, and needn't be the lowest. Formulas show which atoms were joined at the start, and no multiple bonds.", "method": {"program": "PySCF 2.15.1, in Gaussian basis sets with density fitting. Elements beyond Kr have scalar-relativistic core potentials, and lighter ones no relativity.", "search": "The learned potential OrbMol-v2 searched each molecule's shapes, conformers and spins. It sought the path from random guesses with the bonds half made, and by drawing the free molecules together, and followed each saddle down on both sides. Isomers of one complex are taken to interconvert freely.", "structures": "The lowest few forms of each molecule and the lowest path's saddles were relaxed in ωB97X-D3(BJ), in def2-TZVP with def2-SVP on C and H. So were that path's intermediates, and the reactants' complex and the deepest one where the potential binds them by over 34 kJ/mol, in one whole spin. That functional also gave the harmonic vibrations (by finite differences), the dipoles, the Mayer bond orders and the Hirshfeld charges, whose free atoms are spherical, spin-restricted Hartree–Fock ones.", "energies": "Single points on those structures in def2-TZVPD, with no counterpoise correction. ωB97M-V is the main method, and each molecule has the spin that is lowest in it. Open shells are unrestricted, and so is a singlet saddle, pair's complex or molecule with a partly filled d shell, where ωB97X-D3(BJ) finds that lower. Those states were tested for stability only in that functional, from which the others start. The d⁰ molecules of Cr, Ru and Os were tested too, unless a doubt says otherwise, but are taken as open shells only where all four functionals prefer that by 8 kJ/mol or more, since exact exchange favours it. Other singlet molecules are restricted and untested. r²SCAN has no exact exchange, and usually puts barriers too low. Spin–orbit coupling is left out, but for the levels of free O, OH and halogen atoms, which are from separate first-order PBE0 runs in our DFT code.", "thermal_terms": "Ideal gases at 1 bar, of rigid rotors with unscaled harmonic vibrations, each in one conformer. The entropy of modes under about 100 cm⁻¹ is damped by Grimme's formula. All the methods share these terms.", "rates": "Transition-state theory from the free reactants over each saddle, with Eckart's tunnelling. That is in series with their meeting, as hard spheres 5 Å across, and with the products' parting, by detailed balance with such a meeting (or for a single product, with its falling apart at kT/h). They're forward rates, in the limit of high pressure, with any complex in a steady state. An error of 10 kJ/mol changes one eightfold at 300 °C. The shared entropies' error can be tenfold too, and isn't in the spread."}, "known_errors": ["Against measurements on small molecules, ωB97M-V missed three of our five marks. Its reaction enthalpies are off by 7 kJ/mol on average (8%) in 27 cases with no transition metal, which passed, and by 20 (24%) in 14 with one, which missed. Its 16 rates of abstraction are off threefold on average, which passed. Its 12 other rates are off twentyfold, and their changes between like cases by 106%, which missed. The worst are its only two of transition metals: Ti(NMe2)4 with NH3 is ten million times too slow, for no known reason, and Fe(CO)4 with H2, which changes spin, 20,000 times too fast. Its 20 activation energies are off by 7 kJ/mol (42%), which missed. In that order CCSD(T), which lacks that Ti case, is off by 6%, 16%, elevenfold, eightfold and 21%. Four more cases have no calculated rate. Nearly all the rates are of silanes and germanes, and none is of Mo, W, Ru, Rh or Ir, nor of an exchange between centres, a silylation, an addition to an oxo or a transfer of O.", "In 47 random cases with a rate, most of them small, a separate search from other random starts gave one over ten times higher in 1 (2%), by 300,000 times, and over ten times lower in 2.", "DFT refines only the potential's lowest saddle for a stage, unless that fails. ", "No site's model was checked against a measurement on a surface. So a small difference between two sites may be chance."], "molecules": {"Si(CH3)3(NHSi(CH3)3)": {"spin": "singlet", "reacting_bonds": ["Si–N 1.73 Å, order 1.08"], "charges_e": ["Si +0.42"], "dipole_D": 0.46, "symmetry_number": 2}, "Si(OH)(OSiH3)3": {"spin": "singlet", "reacting_bonds": ["H–O 0.96 Å, order 0.93"], "dipole_D": 0.85, "symmetry_number": 1}, "Si(CH3)3(OSi(OSiH3)3)": {"spin": "singlet", "reacting_bonds": ["Si–O 1.66 Å, order 1.03"], "charges_e": ["Si +0.46"], "dipole_D": 1.66, "symmetry_number": 1}, "Si(CH3)3(NH2)": {"spin": "singlet", "reacting_bonds": ["H–N 1.01 Å, order 0.95"], "dipole_D": 0.75, "symmetry_number": 1}}, "reaction_enthalpy_at_298_K_kJ_mol": {"ωB97M-V": -60.7, "PW6B95-D3(BJ)": -62.3, "PBE0-D3(BJ)": -58.9, "r²SCAN-D4": -62.9, "range": "4.0 kJ/mol, 7% of their mean size", "signs": "agree"}, "of_which_zero_point_kJ_mol": 1.6, "reaction_entropy_at_298_K_J_mol_K": -11.3, "ωB97M-V_reaction_free_energy_at_1_bar_kJ_mol": {"100 °C": -56.4, "200 °C": -55.1, "300 °C": -53.8, "400 °C": -52.5}, "paths": [{"whole_spin": "singlet", "tries": 224, "path": "The lowest found. A lower one may exist.", "stages": [{"saddle_between": "the reactants' complex and the products' complex, by descents on the potential, whose saddle is like this one", "imaginary_mode_cm-1": "152i", "enthalpy_over_the_free_reactants_at_298_K_kJ_mol": {"ωB97M-V": 49.1, "PW6B95-D3(BJ)": 47.6, "PBE0-D3(BJ)": 46.4, "r²SCAN-D4": 48.8, "range": "2.7 kJ/mol, 6% of their mean size", "signs": "agree"}, "of_which_zero_point_kJ_mol": 13.6, "entropy_at_298_K_J_mol_K": -245.0, "parting": ["Si–N 1.89 Å, order 0.78", "H–O 1.72 Å, order 0.10"], "forming": ["Si–O 2.29 Å, order 0.31", "H–N 1.04 Å, order 0.83"], "charge_on_the_first_reactants_atoms_e": 0.38, "structure_Å": "C 0.00 0.00 0.00; H -0.88 0.65 -0.14; H 0.68 0.16 -0.85; H -0.35 -1.04 -0.03; Si 0.84 0.40 1.62; C -0.21 0.00 3.09; H 0.35 0.19 4.02; H -0.54 -1.05 3.09; H -1.11 0.63 3.10; C 1.42 2.16 1.67; H 1.82 2.40 2.66; H 2.17 2.39 0.90; H 0.54 2.80 1.49; N 2.24 -0.77 1.69; H 2.06 -1.54 1.06; Si 4.05 -0.28 1.44; C 5.13 -1.80 1.53; H 5.69 -1.96 0.60; H 4.52 -2.70 1.72; H 5.83 -1.72 2.37; C 3.86 0.03 -0.43; H 3.20 0.88 -0.66; H 4.85 0.27 -0.86; H 3.48 -0.85 -0.97; C 4.70 1.34 2.10; H 5.01 2.01 1.28; H 3.97 1.86 2.73; H 5.58 1.12 2.73; O 3.72 -0.76 3.66; H 2.37 -1.13 2.66; Si 3.49 -0.03 5.03; O 2.63 -1.01 6.05; Si 2.20 -2.55 5.71; H 1.35 -3.04 6.83; H 3.37 -3.44 5.56; H 1.39 -2.63 4.46; O 2.65 1.38 4.93; Si 2.89 2.84 5.63; H 4.13 3.47 5.12; H 1.74 3.70 5.27; H 2.97 2.72 7.11; O 4.89 0.38 5.80; Si 6.36 -0.34 5.67; H 7.22 0.18 6.77; H 7.00 -0.03 4.37; H 6.24 -1.82 5.80"}], "lowest_complexes_found": [{"what": "the products' complex", "enthalpy_over_the_free_reactants_at_298_K_kJ_mol": {"ωB97M-V": -90.9, "PW6B95-D3(BJ)": -95.7, "PBE0-D3(BJ)": -90.5, "r²SCAN-D4": -90.4, "range": "5.3 kJ/mol, 6% of their mean size", "signs": "agree"}, "entropy_at_298_K_J_mol_K": -212.0, "parting": ["Si–N 4.16 Å, order 0.00", "H–O 2.15 Å, order 0.03"], "forming": ["Si–O 1.66 Å, order 1.00", "H–N 1.01 Å, order 0.94"], "charge_on_the_first_reactants_atoms_e": 0.16}, {"what": "the reactants' complex", "enthalpy_over_the_free_reactants_at_298_K_kJ_mol": {"ωB97M-V": -42.9, "PW6B95-D3(BJ)": -42.6, "PBE0-D3(BJ)": -48.5, "r²SCAN-D4": -44.8, "range": "5.9 kJ/mol, 13% of their mean size", "signs": "agree"}, "entropy_at_298_K_J_mol_K": -222.0, "parting": ["Si–N 1.76 Å, order 0.97", "H–O 0.99 Å, order 0.87"], "forming": ["Si–O 3.59 Å, order 0.02", "H–N 1.84 Å, order 0.14"], "charge_on_the_first_reactants_atoms_e": 0.13}]}], "rates": {"°C": [100, 200, 300, 400], "log10_rate_constant_cm3_per_molecule_and_s": {"ωB97M-V": [-26.1, -24.6, -23.6, -22.8], "PW6B95-D3(BJ)": [-25.9, -24.4, -23.4, -22.7], "PBE0-D3(BJ)": [-25.8, -24.3, -23.3, -22.6], "r²SCAN-D4": [-26.1, -24.5, -23.5, -22.8], "range": [0.3, 0.3, 0.3, 0.2]}, "ωB97M-V_log10_chance_per_collision": [-16.5, -15.0, -14.0, -13.3], "ωB97M-V_limited_at_300_°C_by": "a saddle", "ωB97M-V_tunnelling_factor_at_the_highest_saddle": [1.0, 1.0, 1.0, 1.0]}, "run_times": ["search over shapes, conformers and spins, with the learned potential OrbMol-v2, 2 runs (28 to 30 atoms): 91 to 100 s each on 16 vCPUs (AMD EPYC, Intel Xeon).", "ωB97X-D3(BJ) relaxations and vibrations, and single points in four functionals, in PySCF, 2 runs (16 to 28 atoms): 289 to 2,268 s each on 8 vCPUs (AMD EPYC, Intel Xeon).", "search over shapes, conformers and spins, with the learned potential OrbMol-v2, 2 runs (16 to 18 atoms): 22 to 70 s each on 4 vCPUs (AMD EPYC, Intel Xeon).", "ωB97X-D3(BJ) relaxations and vibrations, and single points in four functionals, in PySCF (18 atoms): 841 s on 16 vCPUs (AMD EPYC).", "ωB97X-D3(BJ) relaxations and vibrations, and single points in four functionals, in PySCF (30 atoms): 2,949 s on 32 vCPUs (AMD EPYC).", "search for a reaction's path, with the learned potential OrbMol-v2 (46 atoms): 2,996 s on 16 vCPUs (AMD EPYC).", "ωB97X-D3(BJ) saddle search and vibrations, and single points in four functionals, in PySCF (46 atoms): 20,565 s on 32 vCPUs (Intel Xeon).", "ωB97X-D3(BJ) relaxation of a complex, its vibrations, and single points in four functionals, in PySCF, 2 runs (46 atoms): 12,038 to 15,418 s each on 32 vCPUs (AMD EPYC).", "search for a reaction's path, with the learned potential OrbMol-v2 (46 atoms): 2,096 s on 32 vCPUs (AMD EPYC)."]}